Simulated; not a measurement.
{"material": "C2/m Sb₂AsS₂(20-1) on F-43m InP(100)", "family": "junctions of semiconductors and insulators", "design": {"substrate": "InP", "film": "Sb2AsS2", "fit": 1}, "method": "One abrupt interface between two stoichiometric slabs in vacuum, at 0 K, with the film strained to the substrate. Indices are on the axes of each space group's standard setting. Each crystal was relaxed beforehand in r²SCAN+rVV10 in VASP. The learned potential PET-MAD ranked its faces and endings, and with D3 chose the arrangement, and but for magnetic metals and some other magnets set the film's thinning and inner displacements and each slab's far face, which DFT holds as they are. r²SCAN+rVV10 in our DFT code (PAW, 480 eV, dipole correction) relaxed up to 6 Å on each side of the interface, and the same atoms of each slab alone, for up to three pairs of endings. The values are those of the pair with the highest work of separation less the cost of its two cuts, which is the potential's less what the bare slabs gain in DFT. Band edges are those of the unstrained bulk crystals in HSE06, plus any spin–orbit shift from r²SCAN in VASP, lined up by the atoms' potentials in each slab's middle, and followed to the interface along any field there.", "check_against_measurements": {"summary": "The valence offsets were compared with published measurements on 103 pairs, whatever face was measured, and the conduction offsets on 40, many of them derived from measured gaps. They were 0.91 and 0.93 eV off (root mean square). Half of the valence offsets were within 0.38 eV, but 19 missed by over 1 eV, and the worst by 3.9 eV. Sorted afterwards, those with a face that is said to be made neutral by a partly filled plane, or with a warning of a field, did no better than predicting no change, and those with a gap of over 6 eV were about 1.2 eV off. The work and the dipole are unchecked. About a fifth of the library was added after this comparison: most of its magnets, ordered alloys and semimetals, every crystal of over 24 atoms, and those with Pr, Nd or a noble gas.", "properties": {"valence offset": {"bar": "missed, with a mean error in a change of 0.92 eV, against a bar of 0.35 and 1.76 for predicting no change", "least_change_taken_as_resolved": "0.95 eV"}, "conduction offset": {"bar": "missed, with a mean error in a change of 0.70 eV, against a bar of 0.35 and 1.42 for predicting no change", "least_change_taken_as_resolved": "0.95 eV"}}}, "known_limit": "Our DFT code often warns that a k-mesh, which is shifted off Γ, lacks the crystal's symmetry. For 107 bulk crystals with that warning, the HSE06 gaps were within 0.1 eV of VASP's. Its effect on the slabs is untested.", "warnings": ["Nothing tests how far the two crystals would react in time, or whether this interface could be grown. Other faces, endings or oxygen contents can give very different values."], "caution": "Some of these results are doubtful; see the notes after them.", "substrate": {"formula": "InP", "space_group": "F-43m", "lattice_lengths_A": [5.886, 5.886, 5.886], "face": "(100)", "cells_in_the_ending": 2, "outer_planes_before_relaxing": "In, P₂ at 1.5 Å, In₂ at 2.9 Å", "on_the_relaxed_bare_face": "each element's outermost atom lies at a depth of 0.0 Å for In and 0.3 Å for P", "hse06_gap_eV": 1.38, "r2scan_rvv10_gap_without_spin_orbit_coupling_eV": 1.06, "spin_orbit_coupling_included": true, "bare_ionisation_energy_eV": 5.14, "bare_electron_affinity_eV": 3.76}, "film": {"formula": "Sb2AsS2", "space_group": "C2/m", "lattice_lengths_A": [10.871, 3.943, 12.561], "face": "(20-1)", "cells_in_the_ending": 1, "outer_planes_before_relaxing": "Sb₂AsS, S at 0.5 Å, SbAsS₂ at 2.6 Å, Sb at 2.9 Å", "on_the_relaxed_bare_face": "each element's outermost atom lies at a depth of 0.0 Å for Sb, 0.2 Å for S and 0.2 Å for As", "note": "The lattice lengths are the unstrained crystal's, and the bare levels the strained film's.", "hse06_gap_eV": 0.61, "r2scan_rvv10_gap_without_spin_orbit_coupling_eV": 0.35, "spin_orbit_coupling_included": true, "bare_ionisation_energy_eV": 4.58, "bare_electron_affinity_eV": 3.98}, "fit": "3 cells of Sb₂AsS₂(20-1) on 8 of InP(100), with [010] along [001], in 138.6 Å² and 278 atoms; the film is strained by +2.9% and −0.5% in the plane and −0.1% along its normal", "values": {"valence_offset_eV": 0.3, "conduction_offset_eV": -0.47, "work_of_separation_J_per_m2": 0.65, "shortest_distance_across_A": 2.55, "interface_dipole_eV": -0.25, "alignment": "straddling (type I), with the lower conduction edge in Sb₂AsS₂ and the higher valence edge in Sb₂AsS₂"}, "standard_errors": {}, "definitions": {"valence_offset_eV": "The film's valence edge less the substrate's.", "conduction_offset_eV": "The film's conduction edge less the substrate's.", "work_of_separation_J_per_m2": "The energy to part the interface into two relaxed slabs, with the film still strained.", "shortest_distance_across_A": "The shortest distance between an atom of the substrate and one of the film.", "interface_dipole_eV": "How far joining raises the film's levels against the substrate's, from where a common vacuum level puts them."}, "search": ["the learned potential PET-MAD, with D3's dispersion, relaxed 32 placings of 2 pairs of endings, and has a work of separation of 0.66 J/m² for this one", "InP(100) is made neutral by a partly filled outer plane, and ends, before relaxing and in 2 cells of its face, in In, P₂ at 1.5 Å, In₂ at 2.9 Å", "Sb₂AsS₂ ends, before relaxing and in one cell of its face, in Sb₂AsS, S at 0.5 Å, SbAsS₂ at 2.6 Å, Sb at 2.9 Å"], "other_endings": ["in the same DFT with InP ending in P, In₂ at 1.5 Å, P₂ at 2.9 Å, which ranks 0.46 J/m² behind: valence offset +0.40 eV, conduction offset −0.38 eV, dipole −1.16 eV and work of separation 0.52 J/m², with a bare ionisation energy of 6.14 eV for InP and S–P nearest across (its joined cell's furthest atom, of Sb, moved 1.30 Å; less sure, for a field in a slab, next to no gap in the joined cell, states deep in a bare slab's gap, a rearranged joined cell and a rearranged bare slab)"], "bonding": "shortest distance across 2.55 Å (Sb–P, the film's atom first); contacts within 1.17 times their covalent radii and 0.7 Å of both atoms' shortest: Sb–P 1.4 per nm² at 2.55–2.62 Å, S–In 2.2 per nm² at 2.65–2.72 Å, As–In 1.4 per nm² at 2.66–2.90 Å, Sb–In 0.7 per nm² at 3.03 Å", "structure": {"cell_A": [[-8.324, -8.324, 0.0], [4.162, -12.486, 0.0], [0.0, 0.0, 61.44]], "symbols": "In P P In In P P In In P P In In P P In In P P In In P P In In P P In In P P In In P P In In P P In In P P In In P P In In P P In In P P In In P P In In P P In In P P In In P P In In P P In In P P In In P P In In P P In In P P In In P P In In P P In In P P In In P P In In P P In In P P In In P P In In P P In In P P In Sb S As Sb S S Sb As S Sb Sb S As Sb S S Sb As S Sb Sb S As Sb S S Sb As S Sb Sb S As Sb S S Sb As S Sb Sb S As Sb S S Sb As S Sb Sb S As Sb S S Sb As S Sb Sb S As Sb S S Sb As S Sb Sb S As Sb S S Sb As S Sb Sb S As Sb S S Sb As S Sb Sb S As Sb S S Sb As S Sb Sb S As Sb S S Sb As S Sb Sb S As Sb S S Sb As S Sb Sb S As Sb S S Sb As S Sb Sb S As Sb S S Sb As S Sb Sb S As Sb S S Sb As S Sb", "substrate_atoms": 128, "positions_from_the_learned_potential_A": [[-4.16, -12.48, 6.59], [-4.16, -6.54, 6.8], [-4.16, -10.1, 6.8], [-2.08, -10.41, 8.35], [-6.25, -10.41, 8.35], [-6.25, -8.33, 9.84], [-2.07, -8.33, 9.84], [-4.16, -12.49, 11.3], [-4.16, -8.32, 11.3], [-4.16, -6.24, 12.78], [-4.16, -10.41, 12.78], [-2.08, -10.41, 14.25], [-6.24, -10.41, 14.25], [-6.24, -8.32, 15.72], [-2.08, -8.32, 15.72], [-4.16, -12.49, 17.19], [-4.16, -8.32, 17.19], [-4.16, -6.24, 18.66], [-4.16, -10.41, 18.66], [-2.08, -10.41, 20.13], [-6.24, -10.41, 20.13], [-6.24, -8.32, 21.6], [-2.08, -8.32, 21.6], [-4.16, -12.49, 23.08], [-4.16, -8.32, 23.08], [-4.17, -6.25, 24.55], [-4.24, -10.4, 24.54], [-2.12, -10.44, 25.91], [-2.09, -6.1, 26.0], [-6.32, -8.31, 27.7], [-1.98, -8.31, 27.36], [-4.09, -8.54, 28.85], [-0.0, -8.32, 6.59], [0.0, -2.38, 6.8], [0.0, -5.94, 6.8], [-6.24, -14.57, 8.35], [-2.08, -6.24, 8.35], [-2.09, -4.16, 9.84], [-6.24, -12.49, 9.84], [-0.0, -8.32, 11.3], [0.0, -4.16, 11.3], [-0.0, -2.08, 12.78], [0.0, -6.24, 12.78], [2.08, -6.24, 14.25], [-2.08, -6.24, 14.25], [-2.08, -4.16, 15.72], [-6.24, -12.49, 15.72], [-0.0, -8.32, 17.19], [0.0, -4.16, 17.19], [-0.0, -2.08, 18.66], [0.0, -6.24, 18.66], [2.08, -6.24, 20.13], [-2.08, -6.24, 20.13], [-2.08, -4.16, 21.6], [-6.24, -12.49, 21.6], [-0.0, -8.32, 23.08], [0.0, -4.16, 23.08], [0.04, -2.08, 24.56], [-0.03, -6.23, 24.5], [-6.29, -14.42, 25.95], [-6.25, -10.38, 26.17], [-2.36, -4.12, 27.55], [-6.09, -12.53, 27.62], [-0.09, -4.29, 28.52], [-0.0, -16.64, 6.59], [0.0, -10.7, 6.8], [0.0, -14.26, 6.8], [-2.08, -2.08, 8.35], [-2.08, -14.57, 8.35], [-2.09, -12.49, 9.84], [2.09, -12.49, 9.84], [-4.16, -4.16, 11.3], [0.0, -12.49, 11.3], [-0.0, -10.41, 12.78], [0.0, -14.57, 12.78], [2.08, -14.57, 14.25], [-2.08, -14.57, 14.25], [-2.08, -12.49, 15.72], [2.08, -12.49, 15.72], [-4.16, -4.16, 17.19], [0.0, -12.49, 17.19], [-0.0, -10.41, 18.66], [0.0, -14.57, 18.66], [-2.08, -2.08, 20.13], [-2.08, -14.57, 20.13], [-2.08, -12.49, 21.6], [2.08, -12.49, 21.6], [-4.16, -4.16, 23.08], [0.0, -12.49, 23.08], [-0.0, -10.42, 24.49], [-0.03, -14.56, 24.57], [-2.06, -2.09, 26.01], [2.14, -10.51, 25.86], [-2.28, -12.4, 27.53], [2.42, -12.46, 27.45], [0.1, -12.27, 28.18], [-4.16, -20.81, 6.59], [-4.16, -14.86, 6.8], [-4.16, -18.42, 6.8], [-6.24, -6.24, 8.35], [2.08, -10.41, 8.35], [2.07, -8.33, 9.84], [-2.07, -16.65, 9.84], [-8.32, -8.32, 11.3], [-4.16, -16.65, 11.3], [-4.16, -14.57, 12.78], [-4.16, -18.73, 12.78], [-6.24, -6.24, 14.25], [2.08, -10.41, 14.25], [2.08, -8.32, 15.72], [-2.08, -16.65, 15.72], [-8.32, -8.32, 17.19], [-4.16, -16.65, 17.19], [-4.16, -14.57, 18.66], [-4.16, -18.73, 18.66], [-2.08, -18.73, 20.13], [2.08, -10.41, 20.13], [2.08, -8.32, 21.6], [-2.08, -16.65, 21.6], [-8.32, -8.32, 23.08], [-4.16, -16.65, 23.08], [-4.16, -14.57, 24.56], [-4.06, -18.73, 24.52], [-6.19, -6.28, 26.14], [-2.11, -14.6, 26.11], [1.82, -8.34, 27.23], [-1.99, -16.68, 27.64], [-4.33, -16.71, 28.45], [-0.45, -3.52, 54.85], [0.17, -15.25, 54.69], [-0.55, -6.2, 54.66], [2.92, -9.67, 54.64], [-5.34, -15.29, 54.4], [-1.02, -2.96, 52.52], [0.42, -15.5, 52.29], [-0.25, -6.49, 52.27], [3.16, -9.91, 52.23], [-5.89, -14.73, 52.05], [-1.76, -4.98, 49.49], [1.64, -13.94, 49.27], [0.93, -4.89, 49.24], [-3.94, -16.65, 49.22], [1.66, -8.41, 48.97], [-2.31, -4.43, 47.11], [1.88, -14.24, 46.86], [1.19, -5.18, 46.83], [-3.68, -16.94, 46.81], [1.1, -7.86, 46.59], [-0.29, -3.68, 44.06], [0.33, -15.41, 43.84], [-0.37, -6.36, 43.81], [3.08, -9.8, 43.79], [-5.2, -15.43, 43.54], [-0.84, -3.13, 41.68], [0.58, -15.71, 41.43], [-0.12, -6.65, 41.4], [3.33, -10.09, 41.38], [-5.75, -14.88, 41.16], [-1.59, -5.15, 38.63], [1.8, -14.11, 38.41], [1.09, -5.06, 38.38], [-3.77, -16.82, 38.36], [1.82, -8.57, 38.11], [-2.15, -4.6, 36.25], [2.05, -14.4, 36.0], [1.35, -5.34, 35.97], [-3.52, -17.1, 35.95], [1.27, -8.02, 35.73], [-0.09, -4.01, 33.22], [0.47, -15.66, 32.99], [-0.26, -6.66, 32.66], [2.97, -9.9, 32.9], [-5.11, -15.54, 32.68], [-0.71, -3.18, 30.85], [0.58, -15.78, 30.52], [0.14, -6.6, 30.23], [-4.87, -18.49, 30.42], [-5.53, -14.78, 30.43], [-6.0, -9.07, 54.85], [2.94, -12.48, 54.69], [-6.1, -11.75, 54.66], [-2.63, -15.22, 54.64], [-2.57, -12.51, 54.4], [-6.57, -8.51, 52.52], [3.19, -12.73, 52.29], [-5.8, -12.04, 52.27], [-2.39, -15.46, 52.23], [-3.12, -11.95, 52.05], [-7.31, -10.53, 49.49], [-3.91, -19.49, 49.27], [-4.62, -10.44, 49.24], [-1.16, -13.88, 49.22], [-3.89, -13.96, 48.97], [0.46, -1.66, 47.11], [-3.67, -19.79, 46.86], [-4.36, -10.73, 46.83], [-0.91, -14.17, 46.81], [-4.45, -13.41, 46.59], [-5.84, -9.23, 44.06], [3.1, -12.64, 43.84], [-5.92, -11.91, 43.81], [-2.47, -15.35, 43.79], [-2.42, -12.65, 43.54], [-6.39, -8.68, 41.68], [3.35, -12.93, 41.43], [-5.67, -12.2, 41.4], [-2.21, -15.63, 41.38], [-2.98, -12.1, 41.16], [-7.14, -10.7, 38.63], [-3.75, -19.66, 38.41], [-4.45, -10.61, 38.38], [-1.0, -14.04, 38.36], [-3.73, -14.12, 38.11], [-7.7, -10.15, 36.25], [-3.5, -19.95, 36.0], [-4.2, -10.89, 35.97], [-0.75, -14.33, 35.95], [-4.28, -13.57, 35.73], [-5.75, -9.39, 33.36], [3.22, -12.67, 32.93], [-5.76, -12.07, 33.07], [-2.14, -15.62, 33.11], [-2.26, -12.78, 32.95], [-6.29, -8.82, 30.98], [3.59, -12.97, 30.52], [-5.47, -12.15, 30.66], [-2.08, -15.78, 30.66], [-2.78, -12.39, 30.48], [-3.23, -6.3, 54.85], [-2.61, -18.02, 54.69], [-3.33, -8.98, 54.66], [0.14, -12.45, 54.64], [0.21, -9.74, 54.4], [-3.8, -5.73, 52.52], [-2.35, -18.28, 52.29], [-3.03, -9.27, 52.27], [0.39, -12.69, 52.23], [-0.34, -9.18, 52.05], [-4.53, -7.76, 49.49], [-1.14, -16.72, 49.27], [-1.84, -7.67, 49.24], [1.61, -11.1, 49.22], [-1.12, -11.18, 48.97], [-5.08, -7.21, 47.11], [-0.89, -17.01, 46.86], [-1.59, -7.95, 46.83], [1.87, -11.39, 46.81], [-1.67, -10.63, 46.59], [-3.06, -6.45, 44.06], [-2.44, -18.19, 43.84], [-3.15, -9.14, 43.81], [0.31, -12.57, 43.79], [0.35, -9.88, 43.54], [-3.62, -5.9, 41.68], [-2.2, -18.48, 41.43], [-2.89, -9.42, 41.4], [0.56, -12.86, 41.38], [-0.2, -9.33, 41.16], [-4.37, -7.92, 38.63], [-0.98, -16.88, 38.41], [-1.68, -7.83, 38.38], [1.78, -11.27, 38.36], [-0.95, -11.35, 38.11], [-4.92, -7.37, 36.25], [-0.73, -17.18, 36.0], [-1.42, -8.12, 35.97], [2.03, -11.55, 35.95], [-1.51, -10.8, 35.73], [-2.94, -6.66, 32.97], [-2.2, -18.33, 33.05], [-3.08, -9.33, 32.96], [0.32, -12.48, 33.07], [0.49, -10.06, 32.52], [-3.51, -6.22, 30.57], [-2.04, -18.57, 30.64], [-2.54, -9.74, 30.64], [0.64, -13.1, 30.61], [-0.08, -8.98, 28.92]], "relaxed_positions_A": [[-4.16, -12.48, 6.59], [-4.16, -6.54, 6.8], [-4.16, -10.1, 6.8], [-2.08, -10.41, 8.35], [-6.25, -10.41, 8.35], [-6.25, -8.33, 9.84], [-2.07, -8.33, 9.84], [-4.16, -12.49, 11.3], [-4.16, -8.32, 11.3], [-4.16, -6.24, 12.78], [-4.16, -10.41, 12.78], [-2.08, -10.41, 14.25], [-6.24, -10.41, 14.25], [-6.24, -8.32, 15.72], [-2.08, -8.32, 15.72], [-4.16, -12.49, 17.19], [-4.16, -8.32, 17.19], [-4.16, -6.24, 18.66], [-4.16, -10.41, 18.66], [-2.08, -10.41, 20.13], [-6.24, -10.41, 20.13], [-6.24, -8.32, 21.6], [-2.08, -8.32, 21.6], [-4.16, -12.49, 23.08], [-4.16, -8.32, 23.08], [-4.17, -6.25, 24.56], [-4.24, -10.4, 24.56], [-2.12, -10.44, 25.92], [-2.08, -6.1, 26.0], [-6.35, -8.3, 27.73], [-1.97, -8.31, 27.38], [-4.1, -8.51, 28.83], [-0.0, -8.32, 6.59], [0.0, -2.38, 6.8], [0.0, -5.94, 6.8], [-6.24, -14.57, 8.35], [-2.08, -6.24, 8.35], [-2.09, -4.16, 9.84], [-6.24, -12.49, 9.84], [0.0, -8.32, 11.3], [0.0, -4.16, 11.3], [0.0, -2.08, 12.78], [0.0, -6.24, 12.78], [2.08, -6.24, 14.25], [-2.08, -6.24, 14.25], [-2.08, -4.16, 15.72], [-6.24, -12.49, 15.72], [0.0, -8.32, 17.19], [0.0, -4.16, 17.19], [0.0, -2.08, 18.66], [0.0, -6.24, 18.66], [2.08, -6.24, 20.13], [-2.08, -6.24, 20.13], [-2.08, -4.16, 21.6], [-6.24, -12.49, 21.6], [0.0, -8.32, 23.08], [0.0, -4.16, 23.08], [0.04, -2.08, 24.57], [-0.03, -6.23, 24.51], [-6.29, -14.41, 25.96], [-6.26, -10.37, 26.17], [-2.39, -4.12, 27.56], [-6.08, -12.52, 27.64], [-0.11, -4.3, 28.48], [-0.0, -16.64, 6.59], [0.0, -10.7, 6.8], [0.0, -14.26, 6.8], [-2.08, -2.08, 8.35], [-2.08, -14.57, 8.35], [-2.09, -12.49, 9.84], [2.09, -12.49, 9.84], [-4.16, -4.16, 11.3], [0.0, -12.49, 11.3], [0.0, -10.41, 12.78], [0.0, -14.57, 12.78], [2.08, -14.57, 14.25], [-2.08, -14.57, 14.25], [-2.08, -12.49, 15.72], [2.08, -12.49, 15.72], [-4.16, -4.16, 17.19], [0.0, -12.49, 17.19], [0.0, -10.41, 18.66], [0.0, -14.57, 18.66], [-2.08, -2.08, 20.13], [-2.08, -14.57, 20.13], [-2.08, -12.49, 21.6], [2.08, -12.49, 21.6], [-4.16, -4.16, 23.08], [0.0, -12.49, 23.08], [-0.01, -10.42, 24.5], [-0.03, -14.56, 24.58], [-2.06, -2.1, 26.01], [2.13, -10.51, 25.86], [-2.29, -12.41, 27.55], [2.44, -12.47, 27.47], [0.1, -12.3, 28.13], [-4.16, -20.81, 6.59], [-4.16, -14.86, 6.8], [-4.16, -18.42, 6.8], [-6.24, -6.24, 8.35], [2.08, -10.41, 8.35], [2.07, -8.33, 9.84], [-2.07, -16.65, 9.84], [-8.32, -8.32, 11.3], [-4.16, -16.65, 11.3], [-4.16, -14.57, 12.78], [-4.16, -18.73, 12.78], [-6.24, -6.24, 14.25], [2.08, -10.41, 14.25], [2.08, -8.32, 15.72], [-2.08, -16.65, 15.72], [-8.32, -8.32, 17.19], [-4.16, -16.65, 17.19], [-4.16, -14.57, 18.66], [-4.16, -18.73, 18.66], [-2.08, -18.73, 20.13], [2.08, -10.41, 20.13], [2.08, -8.32, 21.6], [-2.08, -16.65, 21.6], [-8.32, -8.32, 23.08], [-4.16, -16.65, 23.08], [-4.16, -14.57, 24.57], [-4.06, -18.72, 24.54], [-6.2, -6.29, 26.14], [-2.1, -14.61, 26.11], [1.8, -8.34, 27.25], [-1.97, -16.69, 27.66], [-4.34, -16.72, 28.43], [-0.44, -3.53, 54.9], [0.18, -15.26, 54.75], [-0.54, -6.21, 54.71], [2.93, -9.68, 54.69], [-5.33, -15.29, 54.46], [-1.01, -2.96, 52.57], [0.43, -15.51, 52.34], [-0.24, -6.5, 52.33], [3.17, -9.92, 52.28], [-5.88, -14.74, 52.1], [-1.75, -4.99, 49.54], [1.65, -13.95, 49.32], [0.94, -4.9, 49.29], [-3.92, -16.66, 49.27], [1.67, -8.42, 49.02], [-2.3, -4.44, 47.17], [1.9, -14.25, 46.91], [1.2, -5.19, 46.88], [-3.67, -16.95, 46.86], [1.11, -7.87, 46.64], [-0.28, -3.69, 44.11], [0.34, -15.42, 43.89], [-0.36, -6.37, 43.86], [3.09, -9.8, 43.84], [-5.19, -15.44, 43.59], [-0.83, -3.14, 41.73], [0.59, -15.71, 41.48], [-0.11, -6.65, 41.45], [3.35, -10.09, 41.43], [-5.74, -14.89, 41.21], [-1.58, -5.16, 38.68], [1.81, -14.12, 38.46], [1.11, -5.07, 38.43], [-3.76, -16.82, 38.41], [1.83, -8.58, 38.16], [-2.13, -4.61, 36.3], [2.06, -14.41, 36.05], [1.36, -5.35, 36.02], [-3.51, -17.11, 36.0], [1.28, -8.03, 35.78], [-0.07, -4.0, 33.18], [0.48, -15.67, 33.01], [-0.26, -6.66, 32.65], [2.98, -9.92, 32.9], [-5.13, -15.54, 32.68], [-0.68, -3.18, 30.85], [0.58, -15.74, 30.53], [0.14, -6.62, 30.21], [-4.9, -18.5, 30.42], [-5.53, -14.78, 30.42], [-5.99, -9.08, 54.9], [2.96, -12.48, 54.75], [-6.09, -11.76, 54.71], [-2.62, -15.23, 54.69], [-2.55, -12.52, 54.46], [-6.56, -8.51, 52.57], [3.21, -12.73, 52.34], [-5.79, -12.05, 52.33], [-2.37, -15.47, 52.28], [-3.11, -11.96, 52.1], [-7.3, -10.54, 49.54], [-3.9, -19.5, 49.32], [-4.61, -10.45, 49.29], [-1.15, -13.88, 49.27], [-3.88, -13.97, 49.02], [0.48, -1.67, 47.17], [-3.65, -19.8, 46.91], [-4.35, -10.73, 46.88], [-0.9, -14.17, 46.86], [-4.44, -13.42, 46.64], [-5.83, -9.24, 44.11], [3.12, -12.65, 43.89], [-5.91, -11.92, 43.86], [-2.46, -15.35, 43.84], [-2.41, -12.66, 43.59], [-6.38, -8.69, 41.73], [3.37, -12.94, 41.48], [-5.66, -12.2, 41.45], [-2.2, -15.64, 41.43], [-2.97, -12.11, 41.21], [-7.13, -10.71, 38.68], [-3.74, -19.67, 38.46], [-4.44, -10.62, 38.43], [-0.99, -14.05, 38.41], [-3.72, -14.13, 38.16], [-7.68, -10.15, 36.3], [-3.49, -19.96, 36.05], [-4.19, -10.9, 36.02], [-0.73, -14.34, 36.0], [-4.27, -13.58, 35.78], [-5.73, -9.41, 33.37], [3.22, -12.66, 32.94], [-5.74, -12.09, 33.08], [-2.13, -15.64, 33.14], [-2.23, -12.77, 32.98], [-6.27, -8.81, 31.0], [3.59, -12.95, 30.52], [-5.46, -12.14, 30.64], [-2.06, -15.77, 30.68], [-2.77, -12.37, 30.49], [-3.22, -6.31, 54.9], [-2.59, -18.03, 54.75], [-3.32, -8.98, 54.71], [0.15, -12.46, 54.69], [0.22, -9.75, 54.46], [-3.79, -5.74, 52.57], [-2.34, -18.28, 52.34], [-3.02, -9.27, 52.33], [0.4, -12.69, 52.28], [-0.33, -9.19, 52.1], [-4.52, -7.77, 49.54], [-1.13, -16.73, 49.32], [-1.83, -7.68, 49.29], [1.62, -11.11, 49.27], [-1.11, -11.19, 49.02], [-5.07, -7.22, 47.17], [-0.88, -17.02, 46.91], [-1.58, -7.96, 46.88], [1.88, -11.4, 46.86], [-1.66, -10.64, 46.64], [-3.05, -6.46, 44.11], [-2.43, -18.2, 43.89], [-3.14, -9.15, 43.86], [0.32, -12.58, 43.84], [0.36, -9.89, 43.59], [-3.6, -5.91, 41.73], [-2.18, -18.49, 41.48], [-2.88, -9.43, 41.45], [0.57, -12.87, 41.43], [-0.19, -9.34, 41.21], [-4.36, -7.93, 38.68], [-0.96, -16.89, 38.46], [-1.67, -7.84, 38.43], [1.79, -11.27, 38.41], [-0.94, -11.36, 38.16], [-4.91, -7.38, 36.3], [-0.72, -17.18, 36.05], [-1.41, -8.12, 36.02], [2.04, -11.56, 36.0], [-1.5, -10.81, 35.78], [-2.94, -6.67, 32.95], [-2.2, -18.32, 33.05], [-3.06, -9.34, 32.96], [0.34, -12.51, 33.08], [0.5, -10.08, 32.53], [-3.51, -6.23, 30.55], [-2.03, -18.56, 30.63], [-2.54, -9.72, 30.63], [0.65, -13.08, 30.61], [-0.09, -9.01, 28.95]], "largest_force_eV_per_A": 0.051}, "notes_on_the_results": {"warnings": ["InP's bare levels, and so the dipole, are those of its partly filled plane, and may be far from a real surface's. So may the line-up, where the crystals hardly bond.", "The joined cell has rearranged, moving an atom of Sb in Sb₂AsS₂ by 1.5 Å, and another search could end elsewhere."]}, "run_times": ["structure search with the learned potential PET-MAD and D3 (278 atoms): 811 s on 16 vCPUs (AMD EPYC).", "r²SCAN+rVV10 potentials and edges of a bulk crystal in our DFT code, 2 runs (2 to 10 atoms): 7 to 13 s each on 16 vCPUs (AMD EPYC, Intel Xeon).", "HSE06 band edges of a bulk crystal in our DFT code, 2 runs (2 to 10 atoms): 13 to 19 s each on 16 vCPUs (AMD EPYC, Intel Xeon).", "r²SCAN+rVV10 relaxation of a slab in our DFT code, 5 runs (128 to 278 atoms): 125 to 1,696 s each on 16 vCPUs (AMD EPYC).", "r²SCAN+rVV10 single point of a slab in our DFT code, 5 runs (128 to 278 atoms): 85 to 595 s each on 16 vCPUs (AMD EPYC)."]}